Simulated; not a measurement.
{"property": "local vibrational modes of a defect", "host": "hexagonal La₂O₃", "formula": "La2O3", "defect": "an interstitial H", "symbol": "H_i", "charge": "-1", "space_group_of_the_host": "P-3m1", "series": ["Local modes of an interstitial atom in hexagonal La₂O₃", "Local modes of H_i in hexagonal La₂O₃, by charge", "Local modes of H_i(-1) across hosts"], "method": "Every value is calculated by DFT, and not measured, in the plane-wave PAW program VASP 6.6.1, and is in the meta-GGA r²SCAN unless it's under another method's name. The cell has 120 sites, on the lattice of r²SCAN in our DFT code, with one mean-value k-point, a cutoff of 500 eV and the PAW files H_GW, La_GW and O_GW_new. Its charge has a uniform background, and its forces no correction for that. Each run began with a rough one in PBEsol, from neutral atoms, whose mismatch in charge can set off a BRMIX warning there. The form and spin that it starts from were the lowest at this charge in HSE06, in a search of many sites, shapes and spins in our DFT code, on an earlier build, in which this charge is stable for some Fermi levels. That leaves out states whose carrier spreads into the host's bands. Such a search misses a lower form in about 4% of cases. r²SCAN relaxed that start, and moved the light atom (H#1) by ±0.02 Å along three axes. The other force constants began as the perfect supercell's in r²SCAN, with guessed springs for new bonds. Those that a local mode needs were then calculated, by further moves along it, until at least 95% of it lay along calculated moves. That analysis is by our own code. To compare methods, r²SCAN, the screened hybrid HSE06 and the GGAs PBEsol and RPBE were each set to relax the defect in a cell of 70 sites with one k-point, and to move it there along the highest of those modes, up to three (only the highest of a degenerate set), allowing for a small change in their shape. All keep that one lattice. Each method's own would change its values. There is no dispersion term, spin–orbit coupling, temperature or zero-point expansion of the lattice.", "lab_check": "For modes of H, r²SCAN passed a check against 43 measured lines, mostly stretches, in Si, Ge, III–V and II–VI compounds and oxides. Taking the anharmonic fundamental where one is given, it was 3.3% off on average and 12% at worst, and its changes between defects in one host were 15% off, with the right sign in all 61 that were over 3%. Ten of those stretches have only a harmonic value, which was 5% too high on average. With the same anharmonic shifts, HSE06 was about 4% off (mostly too high), PBEsol 6% (mostly too low) and RPBE 3%. Over both H and heavier atoms, 45 isotope shifts were 4.6% off. Most of the measured lines were read in abstracts, reviews and tables, and no mode in a gap of the host's bands was among them.", "known_error": "Most defects' modes in such crystals differ by under 3% between this cell and a smaller one. But among those for which the smaller was given up, as here, they differed by up to 15%, and no cell larger than this one was tried. Harder PAW files at 950 eV changed 115 defects' modes by 0.5% on average and 7% at most. Moving every atom changed three defects' by at most 0.2%. A mode near a band's edge can count as local in one cell and not in another, and one can be missed if it's weakly localised, above all in a gap, or if it lies mostly on a displaced neighbour. Under 1,000 cm⁻¹ HSE06's values, which come from its forces, are now and then rough. ", "definitions": "A local mode here lies outside the perfect crystal's phonon bands (over 1% above their top, or in a gap and 2.5% clear of them), and has at least 30% of its kinetic energy on the light atoms and their neighbours. The defect's other atoms may have modes of their own, which are given apart, and only where they were calculated and lie over 2% above the bands. The point group is that of the atoms within about 3 Å of the defect, to 0.05 Å. Modes that it makes degenerate are given as one, at their mean, since the cell's shape and its k-points can split them, and can lower the point group too. Wavenumbers are harmonic unless they're called anharmonic, and are for each element's commonest isotope. Whether a mode shows in infrared absorption or Raman scattering isn't calculated. A light atom's force constants and own wavenumbers are with every other atom held, along its three principal axes, and aren't lines of a spectrum. Its quartiles are those of the wavenumbers among which its kinetic energy along that axis is shared once all atoms move. Inside the host's bands these are rough, since they rest mostly on the perfect crystal's force constants, and are no sharp lines. A small v is a vacancy.", "notes": ["In its shape's description a list of an atom's neighbours stops at twelve, so more can lie within its range of lengths.", "A smaller cell, of 70 sites, was tried first and given up. A light atom's bond came out 0.3% off the search's.", "HSE06 has no value for a mode that may mix strongly with others in that method, or that it found unstable."], "structure_in_r²SCAN": {"shape": "One H lies between the sites, with 6 O at 2.56 Å and 6 La at 2.66 Å.", "point_group": "D3d", "atoms_Å": {"H#1": "0.000 0.000 0.000", "O#2": "-2.064 -1.195 0.930", "O#3": "2.067 -1.192 0.930", "O#4": "-0.001 2.386 0.936", "O#5": "0.002 -2.384 -0.943", "O#6": "-2.065 1.194 -0.936", "O#7": "2.065 1.196 -0.936", "La#8": "-1.906 1.098 1.490", "La#9": "1.906 1.100 1.490", "La#10": "0.002 -2.203 1.487", "La#11": "-1.906 -1.098 -1.496", "La#12": "1.908 -1.096 -1.496", "La#13": "-0.001 2.205 -1.494"}, "largest_force_left_eV/Å": 0.008}, "electrons_in_r²SCAN": {"net_spin_μB": 0, "least_gap_within_one_spin_at_the_k_point_eV": 3.59, "energies_of_other_net_spins_above_it_unrelaxed_with_70_sites_and_one_k_point_eV": {"2 μB": 3.92}}, "top_of_the_host's_phonon_bands_in_r²SCAN": "552 cm⁻¹, from the force constants of a perfect cell of 120 sites. Those lack the long-range field of the longest longitudinal optical waves, which may lie higher, or in a gap. Without that field a gap among the optical bands can also close, and a mode in it then isn't listed.", "local_modes": [{"r²SCAN_wavenumber_cm⁻¹": 989, "degeneracy": 2, "split_in_this_cell_into_cm⁻¹": [992, 986], "lies": "79% above the host's phonon bands", "shares_of_its_kinetic_energy": {"H#1": 0.94}, "isotopes_in_r²SCAN": [{"change": "D in place of H at H#1", "wavenumber_cm⁻¹": 723, "shift_cm⁻¹": -266.0, "ratio_of_H's_to_D's": 1.368}], "by_method_with_70_sites_and_one_k_point_cm⁻¹": {"r²SCAN": 997, "HSE06": 1032, "PBEsol": 958, "RPBE": 969}, "methods'_range_as_%_of_their_mean": 7.5}, {"r²SCAN_wavenumber_cm⁻¹": 744, "degeneracy": 1, "lies": "35% above the host's phonon bands", "shares_of_its_kinetic_energy": {"H#1": 0.8, "O#4": 0.03, "O#5": 0.03, "O#6": 0.03, "O#7": 0.03, "O#2": 0.03, "O#3": 0.03}, "moves_for_a_longest_of_1": {"H#1": "0.00 0.00 1.00"}, "changes_of_bonds_with_those_moves": {"H#1–O#2": -0.4, "H#1–O#3": -0.4, "H#1–O#6": 0.4, "H#1–O#4": -0.41, "H#1–O#5": 0.41, "H#1–O#7": 0.4, "H#1–La#8": -0.56, "H#1–La#9": -0.56, "H#1–La#10": -0.56, "H#1–La#11": 0.56, "H#1–La#12": 0.56, "H#1–La#13": 0.56}, "direction_of_H#1's_move": "0° from the c axis", "isotopes_in_r²SCAN": [{"change": "D in place of H at H#1", "wavenumber_cm⁻¹": 595, "shift_cm⁻¹": -148.9, "ratio_of_H's_to_D's": 1.25}], "by_method_with_70_sites_and_one_k_point_cm⁻¹": {"r²SCAN": 740, "HSE06": 751, "PBEsol": 714, "RPBE": 723}, "methods'_range_as_%_of_their_mean": 5.1}, {"r²SCAN_wavenumber_cm⁻¹": 562, "degeneracy": 1, "lies": "2% above the host's phonon bands, but so near them that the longest longitudinal optical waves, which the cell lacks, may reach it", "motion": "It's mostly a motion of other atoms, with under a tenth of its kinetic energy on H#1.", "shares_of_its_kinetic_energy": {"O#2": 0.13, "O#3": 0.13, "O#7": 0.13, "O#6": 0.13, "O#4": 0.09, "O#5": 0.09}, "moves_for_a_longest_of_1": {"O#2": "-0.85 -0.47 0.23", "O#3": "0.85 -0.47 0.23", "O#4": "0.00 0.82 0.22", "O#5": "0.00 -0.81 -0.22", "O#6": "-0.84 0.47 -0.23", "O#7": "0.85 0.47 -0.23"}, "changes_of_bonds_with_those_moves": {"H#1–O#2": 0.99, "H#1–O#3": 0.99, "H#1–O#6": 0.98, "H#1–O#4": 0.84, "H#1–O#5": 0.83, "H#1–O#7": 0.99}, "by_method_with_70_sites_and_one_k_point_cm⁻¹": {"r²SCAN": 570, "PBEsol": 547, "RPBE": 557}, "methods'_range_as_%_of_their_mean": 4.1}], "light_atoms_in_r²SCAN": [{"atom": "H#1", "neighbours_Å": {"O#2": 2.56, "O#3": 2.561, "O#6": 2.563, "O#4": 2.563, "O#5": 2.563, "O#7": 2.564, "La#8": 2.656, "La#9": 2.658, "La#10": 2.658, "La#11": 2.66, "La#12": 2.661, "La#13": 2.663}, "principal_axes": [{"axis": "0.10 -0.99 0.00", "force_constant_eV/Å²": 3.48, "own_wavenumber_cm⁻¹": 969, "quartiles_cm⁻¹": [990, 990, 990]}, {"axis": "-0.99 -0.10 0.00", "force_constant_eV/Å²": 3.43, "own_wavenumber_cm⁻¹": 963, "quartiles_cm⁻¹": [990, 990, 990]}, {"axis": "0.00 0.00 1.00", "force_constant_eV/Å²": 1.75, "own_wavenumber_cm⁻¹": 686, "quartiles_cm⁻¹": [740, 740, 740]}], "harmonic_zero_point_energy_saved_by_D_meV": 47}], "bonds_by_method_with_70_sites_and_one_k_point_Å": {"mean from H#1 to O#2, O#3, O#6, O#4, O#5 and O#7": {"r²SCAN": 2.559, "HSE06": 2.555, "PBEsol": 2.551, "RPBE": 2.56}}, "host_crystal": {"primitive_cell_Å": ["3.9352 0.0000 0.0000", "-1.9676 3.4080 0.0000", "0.0000 0.0000 6.1270"], "supercell_matrices": {"120 sites": [[2, 4, 0], [2, -2, 0], [-1, -2, -2]], "70 sites": [[2, -1, 0], [-1, -3, -1], [1, 3, -1]]}}, "run_times": ["r²SCAN relaxation, force constants and local modes, in VASP, in the small cell (71 atoms): 5,353 s on 16 vCPUs (Intel Xeon).", "r²SCAN relaxation, force constants and local modes, in VASP, in the main cell (121 atoms): 12,648 s on 16 vCPUs (Intel Xeon).", "r²SCAN relaxation and displacements, in VASP, in the small cell (71 atoms): 1,744 s on 16 vCPUs (AMD EPYC).", "HSE06 relaxation and displacements, in VASP, in the small cell (71 atoms): 3,586 s on 32 vCPUs (AMD EPYC).", "PBEsol relaxation and displacements, in VASP, in the small cell (71 atoms): 1,348 s on 16 vCPUs (AMD EPYC).", "RPBE relaxation and displacements, in VASP, in the small cell (71 atoms): 1,220 s on 16 vCPUs (Intel Xeon).", "r²SCAN single point at another spin, in VASP, in the small cell (71 atoms): 836 s on 16 vCPUs (AMD EPYC)."]}